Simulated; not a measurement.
{"subject": "Segregation of N to the Σ5 (210)[001] symmetric tilt boundary of Ir (fcc)", "series": ["Guests at the Σ5 (210)[001] symmetric tilt boundary of Ir (fcc), in which the guest changes", "N at the grain boundaries of Ir (fcc), in which the boundary changes", "N at the Σ5 (210)[001] symmetric tilt boundary of fcc metals, in which the host changes"], "method": "Plane-wave PAW r²SCAN, at a cutoff of 570 eV, with no spin–orbit coupling, zero-point energy or entropy. The periodic cell has 150 sites and one guest for every 0.83 nm² of the boundary, 8.6 Å from its images. Its size is fixed, and its second boundary, whose atoms are held, is 13.3 Å away. The learned potential PET-MAD proposed forms at the boundary from 62 starts. r²SCAN relaxed 6 of those forms, mostly the likeliest to be lowest. The perfect crystal, in a cell of 108 sites, was searched likewise. The starts had the guest both on sites and in holes, and an atom that it replaces goes to the perfect crystal. The boundary has more symmetry than the whole cell, so some of the forms that were relaxed may be near copies. Only the lowest of any that match is listed. A guest beside a vacancy wasn't tried, and a large one may lie lower there. Relaxations ran to 0.015 eV/Å, looser than the program's default, on 5 k-points with a Gaussian smearing of 0.25 eV. Each energy is a single point on 25 k-points, at a smearing of 0.15 eV, with a search for lower electronic states, extrapolated to no smearing. In those the program solves a few k-points and interpolates to the rest, which isn't its default, and the search's trials take a coarser mesh. The other cells' meshes are about as dense. The other methods are such single points on r²SCAN's lowest structures, scaled to their own volume of Ir: PBEsol (480 eV, lengths × 0.9959) and RPBE (480 eV, lengths × 1.011). Neighbours are an element's atoms up to 1.25 times as far as its nearest. A segregation energy is a form's energy less that of the guest's lowest form in the perfect crystal, so a negative one means that the boundary binds it. Whether the guest would dissolve or precipitate isn't tested.", "known_errors": "In our tests on 14 cases in metals, twice the area moved the lowest segregation energy by 0.04 eV on average (6% of the mean size, and at most 0.20 eV), and the change in the work of separation by 0.05 eV on average (5% of the mean size, and at most 0.39 eV). Harder searches on other potentials found a form over 0.05 eV lower, in the bulk or at the boundary, in none of 40 random cases, and on the faces in 1 of 40.", "lab_check": "This sort missed its lab check, of segregation energies in metals. Differences between guests' enthalpies in one metal were off by 0.43 eV, or 139% of their measured size. The median of three of our higher-energy boundaries stood for a polycrystal. Ours is the lowest site's energy at 0 K, while a measurement is made hot, and averages over many sites.", "clean_boundary": {"method": "r²SCAN", "crystal": "fcc", "sigma": 5, "disorientation_deg": 36.87, "energy_J_m2": 1.634, "excess_volume_A": 0.4, "work_of_separation_J_m2": 5.07, "roomiest_hole_radius_A": 2.25, "roomiest_hole_radius_in_the_bulk_A": 1.92, "repeat_in_coincidence_cells": 1, "found_by": "A search of 5,099 trials on interatomic potentials, ranked by the learned PET-MAD, varied the grains' slide, the boundary's number of atoms and its repeat, at the crystal's composition. r²SCAN relaxed the lowest candidates, and this is the lowest of those that ended soundly, or the simplest that ties with it."}, "in_the_perfect_crystal": [{"form": "interstitial", "r²SCAN": {"nearest_site_of_the_clean_cell_A": 1.66, "guest_to_neighbours_A": {"Ir": [1.9, 1.9, 1.9, 1.9]}, "guest_Voronoi_volume_A3": 10.3, "largest_move_of_the_host_A": 0.24, "guest_Bader_charge_e": -0.93}}, {"form": "in place of Ir", "r²SCAN": {"site_without_the_guest": {"neighbours": "12 Ir at a mean 2.72 Å", "Voronoi_volume_A3": 14.2}, "guest_off_that_site_A": 1.07, "guest_to_neighbours_A": {"Ir": [1.96, 1.96, 1.96]}, "guest_Voronoi_volume_A3": 13.2, "largest_move_of_the_host_A": 0.06, "guest_Bader_charge_e": -0.76, "above_the_lowest_eV": 0.93}}], "at_the_boundary": [{"form": "interstitial, on the plane", "r²SCAN": {"nearest_site_of_the_clean_cell_A": 1.54, "guest_to_neighbours_A": {"Ir": [1.95, 2.07, 2.08, 2.18, 2.21]}, "guest_Voronoi_volume_A3": 11.4, "largest_move_of_the_host_A": 0.45, "guest_Bader_charge_e": -0.92, "segregation_energy_eV": -1.22}}, {"form": "interstitial, 1.3 Å from the plane", "r²SCAN": {"nearest_site_of_the_clean_cell_A": 1.6, "guest_to_neighbours_A": {"Ir": [1.93, 1.95, 1.95, 1.96]}, "guest_Voronoi_volume_A3": 11.0, "largest_move_of_the_host_A": 0.38, "guest_Bader_charge_e": -0.92, "segregation_energy_eV": -1.11}}, {"form": "in place of Ir, 1.0 Å from the plane", "r²SCAN": {"site_without_the_guest": {"neighbours": "10 Ir at a mean 2.69 Å", "Voronoi_volume_A3": 15.0}, "guest_off_that_site_A": 1.17, "guest_to_neighbours_A": {"Ir": [1.96, 1.99, 2.06, 2.07]}, "guest_Voronoi_volume_A3": 12.8, "largest_move_of_the_host_A": 0.39, "guest_Bader_charge_e": -0.86, "segregation_energy_eV": -0.8}}, {"form": "interstitial, 0.2 Å from the plane", "r²SCAN": {"nearest_site_of_the_clean_cell_A": 1.77, "guest_to_neighbours_A": {"Ir": [1.95, 2.08, 2.08, 2.09, 2.13]}, "guest_Voronoi_volume_A3": 10.5, "largest_move_of_the_host_A": 0.21, "guest_Bader_charge_e": -0.91, "segregation_energy_eV": -0.69}}, {"form": "interstitial, 1.1 Å from the plane", "r²SCAN": {"nearest_site_of_the_clean_cell_A": 1.82, "guest_to_neighbours_A": {"Ir": [1.96, 2.04, 2.04, 2.06, 2.07]}, "guest_Voronoi_volume_A3": 10.4, "largest_move_of_the_host_A": 0.18, "guest_Bader_charge_e": -0.93, "segregation_energy_eV": -0.35}}], "lowest_form": {"segregation_energy_eV": {"r²SCAN": -1.22, "PBEsol": -1.41, "RPBE": -1.12}, "agreement": "The methods agree on the sign. In r²SCAN, PBEsol and RPBE the boundary binds the guest. They span 0.29 eV, or 21% of the largest."}, "cohesion": {"method": "The cell is parted at the weakest cut that was found for the clean boundary (others may be as weak) by 13 Å of vacuum, with a dipole correction, and relaxed. The change in the work of separation is the guest's energy on the faces less that in its lowest form at the boundary (Rice and Wang's measure), so a positive one strengthens it and a negative one embrittles it. This is ideal brittle parting, with no plasticity, and it matters only as far as the guest gathers there. r²SCAN relaxed 3 of the potential's forms on the faces.", "lab_check": "This sort passed its lab check, of the sign of a guest's effect on cohesion in metals. Most of those measurements are loose, and the size of the change is unchecked.", "doubts": ["Some of these results are doubtful; see the notes after them."], "with_the_guest_in_its_lowest_form_on_or_just_under_either_face": {"form": "added, 0.8 Å beyond the outermost plane of a face", "r²SCAN": {"guest_to_neighbours_A": {"Ir": [1.96, 1.96, 1.97]}, "largest_move_of_the_host_A": 0.2, "guest_Bader_charge_e": -0.81, "change_in_work_function_eV": 0.12, "segregation_energy_eV": -3.41}, "change_in_work_of_separation_eV_per_guest": {"r²SCAN": -2.19, "PBEsol": -2.21, "RPBE": -2.22}, "at_this_coverage": {"r²SCAN": {"J_m2": -0.42, "percent_of_the_clean_work": -8.4}}, "agreement": "The methods agree on the sign. In r²SCAN, PBEsol and RPBE it lowers the work of separation of the boundary. They span 0.03 eV, or 1% of the largest."}, "with_the_guest_left_where_that_cut_finds_it": "the same form", "notes_on_the_results": {"doubts": ["So its faces are metastable, and the value of a guest that disturbs them is unsure by up to about 0.5 eV."]}}, "structure": {"about": "The lowest form at the boundary, relaxed in r²SCAN, in Å, from the guest outwards. The boundary is normal to z.", "cell": [[9.612, 4.299, 0.0], [0.0, 8.598, 0.0], [0.0, 0.0, 26.601]], "atoms": "N 0.00 0.00 0.00; Ir -1.17 1.57 0.00; Ir 0.96 0.33 -1.80; Ir 0.96 0.31 1.82; Ir -1.06 -1.47 -1.21; Ir -1.06 -1.49 1.23; Ir 2.90 1.17 0.01; Ir 0.91 2.91 1.22; Ir 0.91 2.93 -1.20; Ir 0.92 -3.20 0.01; Ir 2.85 -1.43 -1.20; Ir 2.85 -1.45 1.21; Ir -2.96 0.35 -1.89; Ir -2.95 0.34 1.90; Ir -1.03 2.06 2.79; Ir -1.03 2.08 -2.77; Ir 0.91 -2.24 -2.79; Ir 0.91 -2.26 2.80; Ir -1.03 -0.49 -3.67; Ir -1.03 -0.51 3.68; Ir -2.94 -3.12 0.01; Ir -3.00 2.92 1.23; Ir -3.01 2.94 -1.22; Ir 2.81 2.08 -2.79; Ir 2.81 2.06 2.80; Ir -1.03 -3.97 -1.89; Ir -1.03 -3.99 1.91; Ir -2.95 -2.23 -2.79; Ir 2.81 -0.49 -3.67; Ir -2.95 -2.24 2.81; Ir 2.81 -0.51 3.68; Ir 0.89 1.21 -4.47; Ir 0.89 1.19 4.48; Ir 4.73 0.36 -1.88; Ir 4.73 0.35 1.89; Ir 0.89 3.79 3.70; Ir 0.89 3.81 -3.69; Ir -2.95 1.22 -4.49; Ir -2.94 1.19 4.50; Ir -1.03 -3.09 -4.49; Ir -1.03 -3.11 4.50; Ir 0.89 -1.36 -5.35; Ir 0.89 -1.38 5.37; Ir 4.74 2.88 1.22; Ir 4.74 2.90 -1.20; Ir 2.84 4.63 1.89; Ir 2.83 4.65 -1.88; Ir -1.03 2.94 -5.36; Ir -1.02 2.92 5.38; Ir -2.95 -1.36 -5.35; Ir -2.95 -1.38 5.37; Ir -1.03 0.36 -6.25; Ir -1.03 0.34 6.27; Ir 4.73 1.21 -4.49; Ir 4.73 1.19 4.51; Ir -2.96 -4.78 -3.68; Ir 2.82 2.94 -5.36; Ir 2.82 2.92 5.37; Ir -2.95 -4.80 3.70; Ir 2.81 0.36 -6.26; Ir 2.81 0.34 6.27; Ir 4.74 3.79 3.69; Ir 4.73 3.81 -3.68; Ir 4.75 5.44 0.01; Ir 4.73 -1.36 -5.36; Ir 4.73 -1.38 5.37; Ir 0.89 2.07 -7.05; Ir 0.89 2.04 7.06; Ir -1.03 -2.23 -7.04; Ir -1.03 -2.26 7.05; Ir 2.81 5.49 4.51; Ir 2.81 5.51 -4.49; Ir 0.89 4.63 6.28; Ir 0.89 4.65 -6.27; Ir 2.81 -2.23 -7.04; Ir -2.95 2.07 -7.04; Ir -2.95 2.04 7.05; Ir 2.82 -2.26 7.06; Ir -2.95 -3.94 -6.26; Ir -2.95 -3.96 6.28; Ir 0.89 -0.52 -7.94; Ir 0.89 -0.54 7.95; Ir 4.75 6.35 2.82; Ir 4.74 6.37 -2.80; Ir -2.95 -0.52 -7.94; Ir -2.95 -0.54 7.96; Ir 4.74 2.07 -7.04; Ir 4.74 2.04 7.05; Ir -1.03 3.78 -7.95; Ir -1.03 3.76 7.96; Ir -1.03 1.21 -8.81; Ir -1.03 1.18 8.83; Ir 4.74 4.64 6.27; Ir 4.74 4.66 -6.26; Ir 2.82 3.78 -7.94; Ir 2.82 3.76 7.96; Ir 4.74 -0.52 -7.94; Ir 4.74 -0.54 7.96; Ir 2.82 1.21 -8.81; Ir 2.82 1.18 8.83; Ir 0.89 -3.09 -8.82; Ir 0.89 -3.11 8.83; Ir -1.03 -1.39 -9.62; Ir -1.03 -1.41 9.64; Ir -2.95 -3.09 -8.82; Ir -2.95 -3.11 8.83; Ir 0.89 2.91 -9.62; Ir 0.89 2.88 9.64; Ir 2.81 -1.39 -9.62; Ir 2.82 -1.42 9.64; Ir -2.95 2.91 -9.62; Ir -2.95 2.88 9.64; Ir 0.89 0.35 -10.52; Ir 0.89 0.33 10.53; Ir -2.95 0.35 -10.52; Ir -2.95 0.33 10.53; Ir 4.74 2.91 -9.62; Ir 4.74 2.88 9.64; Ir -1.03 -3.95 -10.52; Ir -1.03 -3.97 10.53; Ir 4.74 5.51 -8.81; Ir 4.74 5.48 8.83; Ir 4.74 0.35 -10.52; Ir 4.74 0.33 10.53; Ir -1.03 2.07 -11.42; Ir -1.03 2.05 11.44; Ir 0.89 -2.23 -11.42; Ir 0.89 -2.25 11.44; Ir 2.82 4.65 -10.52; Ir 2.82 4.63 10.53; Ir 2.82 2.07 -11.42; Ir 2.82 2.05 11.44; Ir -2.95 -2.23 -11.42; Ir -2.95 -2.25 11.44; Ir -1.03 -0.47 -12.09; Ir -1.03 -0.50 12.11; Ir 2.82 -0.47 -12.09; Ir 2.82 -0.50 12.11; Ir 0.89 3.83 -12.09; Ir 0.89 3.80 12.11; Ir -2.95 -4.77 -12.09; Ir -2.95 -4.80 12.11; Ir 0.89 1.26 -13.29; Ir 4.74 3.83 -12.09; Ir 4.74 3.80 12.11; Ir -1.03 -3.04 -13.29; Ir -2.95 1.26 -13.29; Ir 4.74 6.37 -11.42; Ir 4.74 6.35 11.44; Ir 2.82 -3.04 -13.29; Ir 4.74 1.26 -13.29"}, "run_times": ["relaxations with the learned potential PET-MAD, which propose the guest's sites, 3 runs (108 to 150 atoms): 73 to 479 s each on 16 vCPUs (AMD EPYC, Intel Xeon).", "r²SCAN relaxation, 3 runs (108 to 109 atoms): 135 to 290 s each on 8 vCPUs (AMD EPYC).", "r²SCAN single point, with a search for lower electronic states, in the DFT code, 2 runs (108 to 150 atoms): 302 to 1,207 s each on 16 vCPUs (AMD EPYC).", "r²SCAN single point, with a search for lower electronic states, in the DFT code, 5 runs (109 to 151 atoms): 39 to 119 s each on one H200.", "r²SCAN single point, with a search for lower electronic states, in the DFT code, 5 runs (108 to 151 atoms): 45 to 130 s each on one H100.", "PBEsol stresses of the perfect crystal, for its lattice, in the DFT code (1 atoms): 5 s on 16 vCPUs (AMD EPYC).", "PBEsol single point, with a search for lower electronic states, in the DFT code, 2 runs (109 to 150 atoms): 26 to 31 s each on one H100.", "PBEsol single point, with a search for lower electronic states, in the DFT code, 4 runs (108 to 151 atoms): 21 to 41 s each on one H200.", "RPBE stresses of the perfect crystal, for its lattice, in the DFT code (1 atoms): 5 s on 16 vCPUs (AMD EPYC).", "RPBE single point, with a search for lower electronic states, in the DFT code, 5 runs (108 to 151 atoms): 22 to 51 s each on one H200.", "r²SCAN relaxation, 12 runs (150 to 151 atoms): 15 to 30 s each on one H200.", "r²SCAN relaxation (150 atoms): 446 s on 16 vCPUs (Intel Xeon).", "r²SCAN relaxation (150 atoms): 21 s on one H100.", "RPBE single point, with a search for lower electronic states, in the DFT code (150 atoms): 51 s on one H100."]}